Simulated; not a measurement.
{"material": "amorphous Si₈₂Y₁₈ oxynitride with 9% N", "family": "silicate, aluminate and oxynitride glasses", "design": {"Al": 0, "Mg": 0, "Sr": 0, "La": 0, "Y": 18, "Sc": 0, "Ta": 0, "Ti": 0, "nitrogen": 9}, "nominal_atomic_percent": {"Si": 29.0, "Y": 6.37, "O": 58.82, "N": 5.82}, "method": "One small cell of this glass, which a learned potential quenched from the melt. r²SCAN in the DFT code relaxed the atoms without spin, in a cell whose volume the potential had set, and HSE06 was run on the result. A gap lies between a cell's highest filled and lowest empty levels at Γ, so tail and defect states count. The formation energy is from the elements' crystals and O₂ and N₂ molecules, with no correction. The quench is many orders of magnitude faster than any real melt's, and the glass has no hydrogen or pores, so a deposited film may be denser or lighter. This composition may crystallise, unmix or lose nitrogen when it is really melted.", "check_against_measurements": "None of these values has been checked against measurements.", "atoms_in_the_cell": {"N": 5, "O": 48, "Si": 24, "Y": 5}, "shows_crystalline_order": false, "formation_energy_ev_per_atom": -2.846, "r2scan_gap_ev": 4.043, "hse06_gap_ev": 5.061, "relaxation": {"converged": true, "steps": 9, "energy_change_ev": -0.131, "largest_force_left_ev_per_angstrom": 0.054}, "structure_from_the_learned_potential": {"cubic_cell_side_angstrom": 10.525, "positions_angstrom": {"N": [[8.191, 7.545, 7.229], [8.378, 4.764, 3.25], [6.705, 5.107, 0.907], [6.138, 5.368, 4.951], [0.005, 6.033, 4.741]], "O": [[6.308, 0.656, 3.008], [2.679, 3.007, 2.847], [2.018, 10.131, 0.627], [6.277, 0.981, 0.304], [8.56, 5.237, 8.912], [5.261, 8.075, 5.246], [8.889, 1.298, 3.719], [10.041, 8.629, 5.378], [1.025, 1.524, 9.739], [10.401, 1.103, 7.328], [7.893, 8.938, 9.506], [4.364, 2.778, 0.843], [5.935, 9.098, 7.638], [0.379, 3.73, 3.545], [0.519, 5.514, 9.701], [9.809, 10.399, 0.337], [9.552, 7.924, 0.817], [2.395, 4.533, 0.691], [4.097, 3.311, 5.742], [10.234, 3.409, 8.599], [7.449, 9.48, 1.407], [0.584, 8.189, 2.997], [5.171, 4.959, 7.454], [8.058, 10.054, 5.909], [7.459, 2.663, 1.954], [1.517, 5.824, 6.988], [5.938, 7.078, 9.05], [6.866, 2.822, 4.508], [4.386, 4.932, 2.382], [4.621, 9.92, 1.371], [3.82, 8.77, 9.656], [4.697, 6.912, 0.715], [8.519, 4.357, 5.967], [1.279, 1.688, 4.591], [0.704, 1.523, 1.854], [3.191, 6.214, 9.342], [3.633, 7.759, 7.188], [9.181, 3.99, 0.6], [5.497, 2.67, 8.925], [3.492, 5.694, 5.447], [7.742, 7.651, 4.584], [1.656, 7.202, 0.728], [4.091, 10.343, 6.416], [1.969, 7.829, 5.224], [5.907, 7.024, 2.886], [2.012, 2.627, 7.473], [10.48, 5.829, 2.04], [3.913, 0.803, 9.707]], "Si": [[0.302, 7.346, 1.625], [4.711, 8.878, 6.57], [3.555, 9.997, 0.128], [4.395, 7.276, 9.717], [10.028, 5.125, 3.429], [9.762, 4.5, 9.718], [0.516, 7.614, 4.531], [7.9, 4.191, 1.664], [4.836, 4.789, 5.91], [5.075, 1.867, 10.249], [3.465, 3.825, 1.687], [7.516, 4.323, 4.715], [1.191, 2.357, 3.128], [2.625, 6.814, 6.32], [8.383, 8.503, 5.836], [7.429, 1.81, 3.347], [8.677, 9.214, 0.371], [1.965, 5.856, 10.369], [0.655, 2.112, 8.27], [7.069, 8.166, 8.331], [5.513, 5.959, 1.738], [6.166, 10.46, 1.568], [6.237, 7.036, 4.451], [0.726, 0.611, 0.502]], "Y": [[1.918, 3.866, 5.574], [9.686, 5.805, 6.994], [4.077, 1.727, 7.305], [6.455, 4.771, 9.119], [9.927, 0.493, 5.374]]}}, "structure_relaxed_by_dft": {"cubic_cell_side_angstrom": 10.525, "positions_angstrom": {"N": [[8.085, 7.527, 7.211], [8.377, 4.723, 3.248], [6.693, 5.069, 0.892], [6.139, 5.379, 4.958], [0.067, 5.956, 4.722]], "O": [[6.322, 0.65, 3.034], [2.716, 2.927, 2.816], [2.03, 10.132, 0.635], [6.299, 1.008, 0.31], [8.598, 5.238, 8.904], [5.307, 8.099, 5.253], [8.897, 1.307, 3.768], [10.02, 8.511, 5.471], [1.084, 1.517, 9.722], [10.42, 1.087, 7.333], [7.875, 8.939, 9.497], [4.38, 2.814, 0.791], [5.908, 9.147, 7.659], [0.426, 3.738, 3.453], [0.533, 5.485, 9.752], [9.814, 10.42, 0.27], [9.554, 7.951, 0.783], [2.418, 4.574, 0.763], [4.081, 3.35, 5.699], [10.246, 3.387, 8.609], [7.484, 9.524, 1.414], [0.486, 8.182, 3.023], [5.18, 4.946, 7.443], [8.049, 10.032, 5.879], [7.453, 2.641, 1.976], [1.486, 5.918, 7.006], [5.9, 7.076, 9.071], [6.868, 2.821, 4.539], [4.437, 4.876, 2.442], [4.657, 9.927, 1.373], [3.808, 8.752, 9.704], [4.646, 6.841, 0.753], [8.518, 4.392, 5.967], [1.254, 1.716, 4.592], [0.69, 1.495, 1.845], [3.161, 6.226, 9.361], [3.626, 7.821, 7.155], [9.173, 3.944, 0.589], [5.509, 2.656, 8.898], [3.471, 5.724, 5.481], [7.77, 7.617, 4.558], [1.637, 7.209, 0.77], [4.093, 10.38, 6.365], [1.956, 7.858, 5.204], [5.934, 7.015, 2.871], [2.016, 2.648, 7.457], [10.421, 5.845, 2.014], [3.94, 0.789, 9.711]], "Si": [[0.262, 7.358, 1.633], [4.724, 8.922, 6.55], [3.573, 10.005, 0.151], [4.377, 7.256, 9.76], [10.026, 5.097, 3.398], [9.774, 4.48, 9.721], [0.501, 7.569, 4.544], [7.895, 4.16, 1.657], [4.822, 4.823, 5.905], [5.088, 1.868, 10.23], [3.495, 3.806, 1.704], [7.508, 4.324, 4.716], [1.206, 2.338, 3.111], [2.608, 6.868, 6.324], [8.335, 8.485, 5.827], [7.442, 1.805, 3.379], [8.676, 9.239, 0.347], [1.964, 5.864, 10.422], [0.669, 2.1, 8.259], [7.021, 8.179, 8.337], [5.521, 5.92, 1.757], [6.193, 10.499, 1.576], [6.255, 7.037, 4.446], [0.736, 0.61, 0.483]], "Y": [[1.892, 3.933, 5.557], [9.644, 5.875, 6.978], [4.092, 1.766, 7.253], [6.485, 4.764, 9.089], [9.949, 0.433, 5.381]]}}, "run_times": ["a learned potential's quench at 7 K/ps in LAMMPS, 4 melts to a run, 4 runs (399 to 401 atoms): 3,990 to 5,151 s each on 4 vCPUs (AMD EPYC).", "a learned potential's quench of 6 small cells in LAMMPS (82 atoms): 222 s on 4 vCPUs (AMD EPYC).", "r²SCAN relaxation, 6 runs (79 to 82 atoms): 44 to 104 s each on 16 vCPUs (Intel Xeon).", "r²SCAN single point, 6 runs (79 to 82 atoms): 8 to 15 s each on 16 vCPUs (Intel Xeon).", "HSE06 single point, 6 runs (79 to 82 atoms): 17 to 31 s each on 16 vCPUs (Intel Xeon)."]}